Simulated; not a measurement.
{"series": "Ordered monolayers: R–COOH → RCOO* + H*; bare β-Ga₂O₃(010), rebuilt into ridges; 1.46 molecules per nm²", "what_changes": "the tail", "about": "These values are gathered from the members' own records, and the series may have further members that aren't given here. A pair of members is compared in the methods that have both. The methods disagree on it if two put it in opposite orders, each by more than any stated margin, and it's otherwise too close to tell if one is within that margin. Signs are counted likewise. A percentage is null where the mean size is within the margin. Agreement between methods doesn't show that they're right.", "quantities": [{"quantity": "the energy of the equation, per molecule, in eV", "methods_and_checks": ["Plane-wave PAW DFT in VASP 6.6.1, at 0 K with no vibrations. rev-vdW-DF2 relaxed the structures, and r²SCAN+rVV10, optB88-vdW and BEEF-vdW are single points on those. These calculations missed our marks against measured monolayers, as their changes of work function are off by 69 to 87%, mostly too negative, and their energies are unchecked. A second, harder search of 55 random layers found a packing over 0.1 eV lower for 3 of them, by up to 0.3 eV (16%). It moved their changes of work function, which depend strongly on the packing, by about 0.14 eV (12%) on average, and by up to 1.6 eV."], "members": [{"member": "R = butyl", "note": "One of the face's Ga has moved by 1.3 Å under the layer, and the values include that change of the face.", "rev-vdW-DF2": -2.61, "r²SCAN+rVV10": -3.02, "optB88-vdW": -2.85, "BEEF-vdW": -2.14}, {"member": "R = phenyl", "note": "One of the face's Ga has moved by 1.0 Å under the layer, and the values include that change of the face.", "rev-vdW-DF2": -2.75, "r²SCAN+rVV10": -3.22, "optB88-vdW": -3.01, "BEEF-vdW": -2.24}, {"member": "R = octyl", "note": "One of the face's Ga has moved by 1.3 Å under the layer, and the values include that change of the face.", "rev-vdW-DF2": -2.98, "r²SCAN+rVV10": -3.45, "optB88-vdW": -3.38, "BEEF-vdW": -2.4}, {"member": "R = 1H,1H,2H,2H-perfluorodecyl", "note": "One of the face's Ga has moved by 1.3 Å under the layer, and the values include that change of the face.", "rev-vdW-DF2": -2.99, "r²SCAN+rVV10": -3.64, "optB88-vdW": -3.58, "BEEF-vdW": -2.7}, {"member": "R = dodecyl", "note": "One of the face's Ga has moved by 1.0 Å under the layer, and the values include that change of the face.", "rev-vdW-DF2": -3.2, "r²SCAN+rVV10": -3.67, "optB88-vdW": -3.7, "BEEF-vdW": -2.61}, {"member": "R = octadecyl", "note": "One of the face's Ga has moved by 1.0 Å under the layer, and the values include that change of the face.", "rev-vdW-DF2": -3.6, "r²SCAN+rVV10": -4.08, "optB88-vdW": -4.33, "BEEF-vdW": -2.97}], "agreement": {"margin": 0.1, "all methods": {"on_each_member's_sign": {"agree": 6, "disagree": 0}, "on_each_pair's_order": {"agree": 12, "disagree": 0, "too_close_to_tell": 3}}, "r²SCAN+rVV10 against rev-vdW-DF2": {"on_each_member's_sign": {"agree": 6, "disagree": 0}, "on_each_pair's_order": {"agree": 13, "disagree": 0, "too_close_to_tell": 2}, "mean_difference": -0.492, "mean_absolute_difference_as_percent_of_the_mean_size": 16.3, "mean_absolute_difference_in_changes_between_members_as_percent_of_their_mean_size": 19.5}, "optB88-vdW against rev-vdW-DF2": {"on_each_member's_sign": {"agree": 6, "disagree": 0}, "on_each_pair's_order": {"agree": 14, "disagree": 0, "too_close_to_tell": 1}, "mean_difference": -0.453, "mean_absolute_difference_as_percent_of_the_mean_size": 15.0, "mean_absolute_difference_in_changes_between_members_as_percent_of_their_mean_size": 56.1}, "BEEF-vdW against rev-vdW-DF2": {"on_each_member's_sign": {"agree": 6, "disagree": 0}, "on_each_pair's_order": {"agree": 12, "disagree": 0, "too_close_to_tell": 3}, "mean_difference": 0.512, "mean_absolute_difference_as_percent_of_the_mean_size": 16.9, "mean_absolute_difference_in_changes_between_members_as_percent_of_their_mean_size": 33.8}}}, {"quantity": "the change of work function, in eV", "methods_and_checks": ["Plane-wave PAW DFT in VASP 6.6.1, at 0 K with no vibrations. rev-vdW-DF2 relaxed the structures, and r²SCAN+rVV10, optB88-vdW and BEEF-vdW are single points on those. These calculations missed our marks against measured monolayers, as their changes of work function are off by 69 to 87%, mostly too negative, and their energies are unchecked. A second, harder search of 55 random layers found a packing over 0.1 eV lower for 3 of them, by up to 0.3 eV (16%). It moved their changes of work function, which depend strongly on the packing, by about 0.14 eV (12%) on average, and by up to 1.6 eV."], "members": [{"member": "R = butyl", "note": "One of the face's Ga has moved by 1.3 Å under the layer, and the values include that change of the face."}, {"member": "R = phenyl", "note": "One of the face's Ga has moved by 1.0 Å under the layer, and the values include that change of the face.", "rev-vdW-DF2": -1.45, "r²SCAN+rVV10": -1.49, "optB88-vdW": -1.46}, {"member": "R = octyl", "note": "One of the face's Ga has moved by 1.3 Å under the layer, and the values include that change of the face."}, {"member": "R = 1H,1H,2H,2H-perfluorodecyl", "note": "One of the face's Ga has moved by 1.3 Å under the layer, and the values include that change of the face."}, {"member": "R = dodecyl", "note": "One of the face's Ga has moved by 1.0 Å under the layer, and the values include that change of the face."}, {"member": "R = octadecyl", "note": "One of the face's Ga has moved by 1.0 Å under the layer, and the values include that change of the face."}]}]}